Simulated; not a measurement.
{"material": "P6₃/mmc SrCuAs(0001) on Pmn2₁ Ag₃PS₄(010)", "family": "junctions of semiconductors and insulators", "design": {"substrate": "Ag3PS4", "film": "SrCuAs", "fit": 1}, "method": "One abrupt interface between two stoichiometric slabs in vacuum, at 0 K, with the film strained to the substrate. Indices are on the axes of each space group's standard setting. Each crystal was relaxed beforehand in r²SCAN+rVV10 in VASP. The learned potential PET-MAD ranked its faces and endings, and with D3 chose the arrangement, and but for magnetic metals and some other magnets set the film's thinning and inner displacements and each slab's far face, which DFT holds as they are. r²SCAN+rVV10 in our DFT code (PAW, 480 eV, dipole correction) relaxed up to 6 Å on each side of the interface, and the same atoms of each slab alone, for up to three pairs of endings. The values are those of the pair with the highest work of separation less the cost of its two cuts, which is the potential's less what the bare slabs gain in DFT. Band edges are those of the unstrained bulk crystals in HSE06, plus any spin–orbit shift from r²SCAN in VASP, lined up by the atoms' potentials in each slab's middle, and followed to the interface along any field there.", "check_against_measurements": {"summary": "The valence offsets were compared with published measurements on 103 pairs, whatever face was measured, and the conduction offsets on 40, many of them derived from measured gaps. They were 0.91 and 0.93 eV off (root mean square). Half of the valence offsets were within 0.38 eV, but 19 missed by over 1 eV, and the worst by 3.9 eV. Sorted afterwards, those with a face that is said to be made neutral by a partly filled plane, or with a warning of a field, did no better than predicting no change, and those with a gap of over 6 eV were about 1.2 eV off. The work and the dipole are unchecked. About a fifth of the library was added after this comparison: most of its magnets, ordered alloys and semimetals, every crystal of over 24 atoms, and those with Pr, Nd or a noble gas.", "properties": {"valence offset": {"bar": "missed, with a mean error in a change of 0.92 eV, against a bar of 0.35 and 1.76 for predicting no change", "least_change_taken_as_resolved": "0.95 eV"}, "conduction offset": {"bar": "missed, with a mean error in a change of 0.70 eV, against a bar of 0.35 and 1.42 for predicting no change", "least_change_taken_as_resolved": "0.95 eV"}}}, "warnings": ["Nothing tests how far the two crystals would react in time, or whether this interface could be grown. Other faces, endings or oxygen contents can give very different values."], "caution": "Some of these results are doubtful; see the notes after them.", "substrate": {"formula": "Ag3PS4", "space_group": "Pmn2_1", "lattice_lengths_A": [7.557, 6.855, 6.489], "face": "(010)", "cells_in_the_ending": 1, "outer_planes_before_relaxing": "S₂, Ag₂ at 0.3 Å, PS at 1.0 Å, Ag at 1.4 Å", "on_the_relaxed_bare_face": "each element's outermost atom lies at a depth of 0.0 Å for S, 1.0 Å for Ag and 1.0 Å for P", "hse06_gap_eV": 2.3, "r2scan_rvv10_gap_without_spin_orbit_coupling_eV": 1.55, "spin_orbit_coupling_included": true, "bare_ionisation_energy_eV": 6.17, "bare_electron_affinity_eV": 3.88}, "film": {"formula": "SrCuAs", "space_group": "P6_3/mmc", "lattice_lengths_A": [4.242, 4.242, 8.512], "face": "(0001)", "cells_in_the_ending": 2, "outer_planes_before_relaxing": "Sr, Cu₂As₂ at 2.1 Å", "on_the_relaxed_bare_face": "each element's outermost atom lies at a depth of 0.0 Å for Sr, 1.6 Å for As and 1.6 Å for Cu", "note": "The lattice lengths are the unstrained crystal's, and the bare levels the strained film's.", "hse06_gap_eV": 0.52, "r2scan_rvv10_gap_without_spin_orbit_coupling_eV": 0.11, "spin_orbit_coupling_included": true, "bare_ionisation_energy_eV": 1.36, "bare_electron_affinity_eV": 0.84}, "fit": "6 cells of SrCuAs(0001) on 2 of Ag₃PS₄(010), with [01-10] along [100], in 98.1 Å² and 236 atoms; the film is strained by +2.9% and +2.0% in the plane and −1.5% along its normal", "values": {"valence_offset_eV": 2.18, "conduction_offset_eV": 0.41, "work_of_separation_J_per_m2": 0.91, "shortest_distance_across_A": 2.8, "interface_dipole_eV": -2.63, "alignment": "staggered (type II), with the lower conduction edge in Ag₃PS₄ and the higher valence edge in SrCuAs"}, "standard_errors": {"valence_offset_eV": 0.2, "conduction_offset_eV": 0.2, "interface_dipole_eV": 0.2}, "definitions": {"valence_offset_eV": "The film's valence edge less the substrate's.", "conduction_offset_eV": "The film's conduction edge less the substrate's.", "work_of_separation_J_per_m2": "The energy to part the interface into two relaxed slabs, with the film still strained.", "shortest_distance_across_A": "The shortest distance between an atom of the substrate and one of the film.", "interface_dipole_eV": "How far joining raises the film's levels against the substrate's, from where a common vacuum level puts them.", "standard_errors": "Rough allowances for tied endings, a field in a slab, charge in r²SCAN's bands or a semimetal's gap on the k-mesh. They aren't statistical, and leave out the method's own error."}, "search": ["the learned potential PET-MAD, with D3's dispersion, relaxed 32 placings, and has a work of separation of 0.87 J/m² for this one", "Ag₃PS₄ ends, before relaxing and in one cell of its face, in S₂, Ag₂ at 0.3 Å, PS at 1.0 Å, Ag at 1.4 Å", "SrCuAs(0001) is made neutral by a partly filled outer plane, and ends, before relaxing and in 2 cells of its face, in Sr, Cu₂As₂ at 2.1 Å"], "other_endings": [], "bonding": "shortest distance across 2.80 Å (Sr–S, the film's atom first); contacts within 1.17 times their covalent radii and 0.7 Å of both atoms' shortest: Sr–S 7.1 per nm² at 2.80–3.25 Å, Sr–Ag 2.0 per nm² at 3.72–3.76 Å", "structure": {"cell_A": [[0.0, 7.557, 0.0], [-12.977, 0.0, 0.0], [0.0, 0.0, 67.2]], "symbols": "S S Ag Ag P S Ag S S Ag S P Ag Ag S S S S Ag Ag P S Ag S S Ag S P Ag Ag S S S S Ag Ag P S Ag S S Ag S P Ag Ag S S S S Ag Ag P S Ag S S Ag S P Ag Ag S S S S Ag Ag P S Ag S S Ag S P Ag Ag S S S S Ag Ag P S Ag S S Ag S P Ag Ag S S S S Ag Ag P S Ag S S Ag S P Ag Ag S S S S Ag Ag P S Ag S S Ag S P Ag Ag S S Sr Cu As Cu As Sr Sr Cu As Cu As Sr Sr Cu As Cu As Sr Sr Cu As Cu As Sr Sr Cu As Cu As Sr Sr Cu As Cu As Sr Sr Cu As Cu As Sr Sr Cu As Cu As Sr Sr Cu As Cu As Sr Sr Cu As Cu As Sr Sr Cu As Cu As Sr Sr Cu As Cu As Sr Sr Cu As Cu As Sr Sr Cu As Cu As Sr Sr Cu As Cu As Sr Sr Cu As Cu As Sr Sr Cu As Cu As Sr Sr Cu As Cu As Sr", "substrate_atoms": 128, "positions_from_the_learned_potential_A": [[-0.43, 2.12, 7.49], [-0.43, 5.45, 7.49], [-2.63, 1.74, 8.46], [-2.64, 5.8, 8.47], [-6.31, 3.78, 8.53], [-4.26, 3.77, 8.53], [-0.17, 0.01, 8.95], [-4.0, 7.56, 9.54], [-0.71, 3.78, 10.42], [-3.37, 3.78, 10.92], [-1.02, 7.55, 11.36], [-3.07, 7.56, 11.38], [-6.16, 2.18, 12.03], [-6.16, 5.37, 12.03], [-3.71, 1.68, 12.39], [-3.71, 5.88, 12.39], [-0.47, 2.1, 14.52], [-0.47, 5.45, 14.52], [-2.91, 1.69, 14.84], [-2.91, 5.87, 14.84], [-6.32, 3.78, 15.54], [-4.28, 3.78, 15.56], [-0.02, 0.0, 15.88], [-3.94, 0.0, 16.36], [-0.7, 3.78, 17.41], [-3.27, 3.78, 17.89], [-1.04, 0.0, 18.2], [-3.08, 0.0, 18.22], [-6.15, 2.09, 18.93], [-6.15, 5.47, 18.93], [-3.71, 1.68, 19.25], [-3.71, 5.88, 19.25], [-0.47, 2.1, 21.37], [-0.47, 5.45, 21.37], [-2.91, 1.69, 21.69], [-2.91, 5.87, 21.69], [-6.32, 3.78, 22.4], [-4.28, 3.78, 22.42], [-0.02, 0.0, 22.74], [-3.94, 0.0, 23.21], [-0.7, 3.78, 24.26], [-3.27, 3.78, 24.74], [-1.04, 0.0, 25.06], [-3.08, 0.0, 25.08], [-6.15, 2.09, 25.78], [-6.15, 5.47, 25.78], [-3.71, 1.68, 26.1], [-3.71, 5.88, 26.1], [-0.47, 2.1, 28.23], [-0.47, 5.45, 28.23], [-2.92, 1.63, 28.49], [-2.92, 5.91, 28.49], [-6.33, 3.78, 29.22], [-4.28, 3.77, 29.23], [-0.0, 7.56, 29.62], [-3.84, 7.55, 30.14], [-0.73, 3.77, 31.1], [-3.33, 3.78, 31.53], [-0.88, 7.53, 32.11], [-2.96, 7.55, 31.99], [-5.78, 1.97, 32.03], [-5.81, 5.57, 32.08], [-3.56, 1.7, 33.03], [-3.58, 5.85, 33.03], [-6.92, 2.12, 7.49], [-6.92, 5.45, 7.49], [-9.12, 1.74, 8.46], [-9.13, 5.8, 8.47], [-12.8, 3.78, 8.53], [-10.75, 3.77, 8.53], [-6.66, 0.01, 8.95], [-10.49, 7.56, 9.54], [-7.2, 3.78, 10.42], [-9.86, 3.78, 10.92], [-7.51, 7.55, 11.36], [-9.56, 7.56, 11.38], [-12.65, 2.18, 12.03], [-12.65, 5.37, 12.03], [-10.2, 1.68, 12.39], [-10.2, 5.88, 12.39], [-6.96, 2.1, 14.52], [-6.96, 5.45, 14.52], [-9.4, 1.69, 14.84], [-9.4, 5.87, 14.84], [-12.81, 3.78, 15.54], [-10.77, 3.78, 15.56], [-6.51, 0.0, 15.88], [-10.43, 0.0, 16.36], [-7.19, 3.78, 17.41], [-9.75, 3.78, 17.89], [-7.53, 0.0, 18.2], [-9.57, 0.0, 18.22], [-12.64, 2.09, 18.93], [-12.64, 5.47, 18.93], [-10.2, 1.68, 19.25], [-10.2, 5.88, 19.25], [-6.96, 2.1, 21.37], [-6.96, 5.45, 21.37], [-9.4, 1.69, 21.69], [-9.4, 5.87, 21.69], [-12.81, 3.78, 22.4], [-10.77, 3.78, 22.42], [-6.51, 0.0, 22.74], [-10.43, 0.0, 23.21], [-7.19, 3.78, 24.26], [-9.75, 3.78, 24.74], [-7.53, 0.0, 25.06], [-9.57, 0.0, 25.08], [-12.64, 2.09, 25.78], [-12.64, 5.47, 25.78], [-10.2, 1.68, 26.1], [-10.2, 5.88, 26.1], [-6.96, 2.1, 28.23], [-6.96, 5.45, 28.23], [-9.41, 1.6, 28.51], [-9.42, 5.96, 28.51], [-12.79, 3.78, 29.22], [-10.74, 3.78, 29.31], [-6.45, 7.55, 29.67], [-10.39, 0.01, 30.2], [-7.2, 3.78, 31.14], [-9.82, 3.74, 31.68], [-7.47, 7.56, 32.16], [-9.55, 7.55, 32.07], [-12.3, 2.06, 32.12], [-12.26, 5.44, 32.11], [-10.16, 1.63, 33.23], [-10.13, 5.89, 33.2], [-5.99, 3.67, 59.71], [-10.31, 6.34, 58.1], [-8.15, 5.03, 58.11], [-8.14, 2.37, 57.95], [-5.98, 1.21, 57.97], [-5.98, 3.74, 55.91], [-8.14, 7.49, 55.97], [-8.14, 4.98, 53.86], [-10.31, 6.24, 53.86], [-5.98, 1.21, 53.86], [-8.14, 2.47, 53.86], [-5.98, 3.73, 51.77], [-8.14, 7.5, 51.77], [-10.31, 6.24, 49.67], [-8.14, 4.98, 49.67], [-8.14, 2.47, 49.67], [-5.98, 1.21, 49.67], [-5.98, 3.73, 47.57], [-8.14, 7.5, 47.57], [-8.14, 4.98, 45.48], [-10.31, 6.24, 45.48], [-5.98, 1.21, 45.48], [-8.14, 2.47, 45.48], [-5.98, 3.73, 43.38], [-8.14, 7.5, 43.38], [-10.31, 6.24, 41.29], [-8.14, 4.98, 41.29], [-8.14, 2.47, 41.29], [-5.98, 1.21, 41.29], [-5.99, 3.75, 39.14], [-8.16, 7.49, 39.18], [-8.15, 4.9, 37.04], [-10.32, 6.25, 37.11], [-6.01, 1.29, 37.2], [-8.16, 2.46, 37.18], [-8.19, 0.0, 35.23], [-10.31, 3.67, 59.71], [-1.66, 6.34, 58.1], [-12.47, 5.03, 58.11], [-12.47, 2.37, 57.95], [-10.31, 1.21, 57.97], [-10.31, 3.74, 55.91], [-12.47, 7.49, 55.97], [-12.47, 4.98, 53.86], [-1.66, 6.24, 53.86], [-10.31, 1.21, 53.86], [-12.47, 2.47, 53.86], [-10.31, 3.73, 51.77], [-12.47, 7.5, 51.77], [-1.66, 6.24, 49.67], [-12.47, 4.98, 49.67], [-12.47, 2.47, 49.67], [-10.31, 1.21, 49.67], [-10.31, 3.73, 47.57], [-12.47, 7.5, 47.57], [-12.47, 4.98, 45.48], [-1.66, 6.24, 45.48], [-10.31, 1.21, 45.48], [-12.47, 2.47, 45.48], [-10.31, 3.73, 43.38], [-12.47, 7.5, 43.38], [-1.66, 6.24, 41.29], [-12.47, 4.98, 41.29], [-12.47, 2.47, 41.29], [-10.31, 1.21, 41.29], [-10.32, 3.75, 39.12], [-12.47, 7.5, 39.16], [-12.45, 4.91, 36.99], [-1.62, 6.25, 37.07], [-10.32, 1.27, 37.16], [-12.46, 2.46, 37.08], [-12.4, 7.54, 35.11], [-1.66, 3.67, 59.71], [-5.98, 6.34, 58.1], [-3.82, 5.03, 58.11], [-3.82, 2.37, 57.95], [-1.65, 1.21, 57.97], [-1.66, 3.74, 55.91], [-3.82, 7.49, 55.97], [-3.82, 4.98, 53.86], [-5.98, 6.24, 53.86], [-1.66, 1.21, 53.86], [-3.82, 2.47, 53.86], [-1.66, 3.73, 51.77], [-3.82, 7.5, 51.77], [-5.98, 6.24, 49.67], [-3.82, 4.98, 49.67], [-3.82, 2.47, 49.67], [-1.66, 1.21, 49.67], [-1.66, 3.73, 47.57], [-3.82, 7.5, 47.57], [-3.82, 4.98, 45.48], [-5.98, 6.24, 45.48], [-1.66, 1.21, 45.48], [-3.82, 2.47, 45.48], [-1.66, 3.73, 43.38], [-3.82, 7.5, 43.38], [-5.98, 6.24, 41.29], [-3.82, 4.98, 41.29], [-3.82, 2.47, 41.29], [-1.66, 1.21, 41.29], [-1.64, 3.75, 39.12], [-3.81, 7.49, 39.2], [-3.81, 4.89, 37.06], [-6.01, 6.23, 37.08], [-1.62, 1.27, 37.16], [-3.82, 2.46, 37.25], [-3.84, 0.0, 35.41]], "relaxed_positions_A": [[-0.43, 2.12, 7.49], [-0.43, 5.45, 7.49], [-2.63, 1.74, 8.46], [-2.64, 5.8, 8.47], [-6.31, 3.78, 8.53], [-4.26, 3.77, 8.53], [-0.17, 0.01, 8.95], [-4.0, 7.56, 9.54], [-0.71, 3.78, 10.42], [-3.37, 3.78, 10.92], [-1.02, 7.55, 11.36], [-3.07, 7.56, 11.38], [-6.16, 2.18, 12.03], [-6.16, 5.37, 12.03], [-3.71, 1.68, 12.39], [-3.71, 5.88, 12.39], [-0.47, 2.1, 14.52], [-0.47, 5.45, 14.52], [-2.91, 1.69, 14.84], [-2.91, 5.87, 14.84], [-6.32, 3.78, 15.54], [-4.28, 3.78, 15.56], [-0.02, 0.0, 15.88], [-3.94, 0.0, 16.36], [-0.7, 3.78, 17.41], [-3.27, 3.78, 17.89], [-1.04, 0.0, 18.2], [-3.08, 0.0, 18.22], [-6.15, 2.09, 18.93], [-6.15, 5.47, 18.93], [-3.71, 1.68, 19.25], [-3.71, 5.88, 19.25], [-0.47, 2.1, 21.37], [-0.47, 5.45, 21.37], [-2.91, 1.69, 21.69], [-2.91, 5.87, 21.69], [-6.32, 3.78, 22.4], [-4.28, 3.78, 22.42], [-0.02, 0.0, 22.74], [-3.94, 0.0, 23.21], [-0.7, 3.78, 24.26], [-3.27, 3.78, 24.74], [-1.04, 0.0, 25.06], [-3.08, 0.0, 25.08], [-6.15, 2.09, 25.78], [-6.15, 5.47, 25.78], [-3.71, 1.68, 26.1], [-3.71, 5.88, 26.1], [-0.47, 2.1, 28.23], [-0.47, 5.45, 28.23], [-2.93, 1.55, 28.56], [-2.94, 5.99, 28.56], [-6.27, 3.78, 29.18], [-4.21, 3.77, 29.2], [-0.11, 7.56, 29.46], [-3.74, 7.54, 30.35], [-0.69, 3.76, 31.09], [-3.48, 3.61, 31.64], [-0.54, 7.5, 31.97], [-2.62, 7.52, 32.09], [-6.04, 1.98, 32.14], [-5.52, 5.67, 32.06], [-2.99, 1.67, 33.18], [-3.04, 5.76, 33.09], [-6.92, 2.12, 7.49], [-6.92, 5.45, 7.49], [-9.12, 1.74, 8.46], [-9.13, 5.8, 8.47], [-12.8, 3.78, 8.53], [-10.75, 3.77, 8.53], [-6.66, 0.01, 8.95], [-10.49, 7.56, 9.54], [-7.2, 3.78, 10.42], [-9.86, 3.78, 10.92], [-7.51, 7.55, 11.36], [-9.56, 7.56, 11.38], [-12.65, 2.18, 12.03], [-12.65, 5.37, 12.03], [-10.2, 1.68, 12.39], [-10.2, 5.88, 12.39], [-6.96, 2.1, 14.52], [-6.96, 5.45, 14.52], [-9.4, 1.69, 14.84], [-9.4, 5.87, 14.84], [-12.81, 3.78, 15.54], [-10.77, 3.78, 15.56], [-6.51, 0.0, 15.88], [-10.43, 0.0, 16.36], [-7.19, 3.78, 17.41], [-9.75, 3.78, 17.89], [-7.53, 0.0, 18.2], [-9.57, 0.0, 18.22], [-12.64, 2.09, 18.93], [-12.64, 5.47, 18.93], [-10.2, 1.68, 19.25], [-10.2, 5.88, 19.25], [-6.96, 2.1, 21.37], [-6.96, 5.45, 21.37], [-9.4, 1.69, 21.69], [-9.4, 5.87, 21.69], [-12.81, 3.78, 22.4], [-10.77, 3.78, 22.42], [-6.51, 0.0, 22.74], [-10.43, 0.0, 23.21], [-7.19, 3.78, 24.26], [-9.75, 3.78, 24.74], [-7.53, 0.0, 25.06], [-9.57, 0.0, 25.08], [-12.64, 2.09, 25.78], [-12.64, 5.47, 25.78], [-10.2, 1.68, 26.1], [-10.2, 5.88, 26.1], [-6.96, 2.1, 28.23], [-6.96, 5.45, 28.23], [-9.38, 1.62, 28.56], [-9.38, 5.93, 28.55], [-12.77, 3.78, 29.23], [-10.72, 3.78, 29.26], [-7.05, 7.52, 30.21], [-10.56, -0.01, 30.01], [-6.99, 3.91, 31.12], [-9.6, 3.74, 31.65], [-6.37, 7.55, 33.33], [-9.24, 7.53, 31.64], [-12.1, 2.16, 32.14], [-12.06, 5.31, 32.15], [-9.86, 1.57, 32.94], [-9.83, 5.93, 32.94], [-6.19, 3.66, 59.83], [-10.52, 6.33, 58.21], [-8.35, 5.02, 58.22], [-8.35, 2.36, 58.06], [-6.19, 1.2, 58.08], [-6.19, 3.73, 56.02], [-8.35, 7.48, 56.08], [-8.35, 4.98, 53.97], [-10.52, 6.23, 53.97], [-6.19, 1.2, 53.97], [-8.35, 2.46, 53.97], [-6.19, 3.72, 51.88], [-8.35, 7.49, 51.88], [-10.52, 6.23, 49.78], [-8.35, 4.98, 49.78], [-8.35, 2.46, 49.78], [-6.19, 1.2, 49.78], [-6.19, 3.72, 47.68], [-8.35, 7.49, 47.68], [-8.35, 4.98, 45.59], [-10.52, 6.23, 45.59], [-6.19, 1.2, 45.59], [-8.35, 2.46, 45.59], [-6.19, 3.72, 43.49], [-8.35, 7.49, 43.49], [-10.52, 6.23, 41.4], [-8.35, 4.98, 41.4], [-8.35, 2.46, 41.4], [-6.19, 1.2, 41.4], [-6.19, 3.73, 39.27], [-8.37, 7.48, 39.32], [-8.36, 4.89, 37.11], [-10.56, 6.24, 37.16], [-6.22, 1.21, 37.29], [-8.37, 2.46, 37.27], [-8.42, -0.0, 35.24], [-10.52, 3.66, 59.83], [-1.87, 6.33, 58.21], [-12.68, 5.02, 58.22], [-12.68, 2.36, 58.06], [-10.51, 1.2, 58.08], [-10.52, 3.73, 56.02], [-12.68, 7.48, 56.08], [-12.68, 4.98, 53.97], [-1.86, 6.23, 53.97], [-10.52, 1.2, 53.97], [-12.68, 2.46, 53.97], [-10.52, 3.72, 51.88], [-12.68, 7.49, 51.88], [-1.86, 6.23, 49.78], [-12.68, 4.98, 49.78], [-12.68, 2.46, 49.78], [-10.52, 1.2, 49.78], [-10.52, 3.72, 47.68], [-12.68, 7.49, 47.68], [-12.68, 4.98, 45.59], [-1.86, 6.23, 45.59], [-10.52, 1.2, 45.59], [-12.68, 2.46, 45.59], [-10.52, 3.72, 43.49], [-12.68, 7.49, 43.49], [-1.86, 6.23, 41.4], [-12.68, 4.98, 41.4], [-12.68, 2.46, 41.4], [-10.52, 1.2, 41.4], [-10.53, 3.73, 39.24], [-12.69, 7.49, 39.29], [-12.69, 4.9, 37.01], [-1.85, 6.26, 37.13], [-10.54, 1.2, 37.22], [-12.68, 2.46, 37.13], [-12.68, 7.55, 35.1], [-1.87, 3.66, 59.83], [-6.19, 6.33, 58.21], [-4.03, 5.02, 58.22], [-4.03, 2.36, 58.06], [-1.86, 1.2, 58.08], [-1.87, 3.73, 56.02], [-4.03, 7.48, 56.08], [-4.03, 4.98, 53.97], [-6.19, 6.23, 53.97], [-1.86, 1.2, 53.97], [-4.03, 2.46, 53.97], [-1.86, 3.72, 51.88], [-4.03, 7.49, 51.88], [-6.19, 6.23, 49.78], [-4.03, 4.98, 49.78], [-4.03, 2.46, 49.78], [-1.86, 1.2, 49.78], [-1.86, 3.72, 47.68], [-4.03, 7.49, 47.68], [-4.03, 4.98, 45.59], [-6.19, 6.23, 45.59], [-1.86, 1.2, 45.59], [-4.03, 2.46, 45.59], [-1.86, 3.72, 43.49], [-4.03, 7.49, 43.49], [-6.19, 6.23, 41.4], [-4.03, 4.98, 41.4], [-4.03, 2.46, 41.4], [-1.86, 1.2, 41.4], [-1.85, 3.73, 39.23], [-4.01, 7.48, 39.31], [-4.03, 4.88, 37.1], [-6.22, 6.23, 37.27], [-1.86, 1.19, 37.18], [-4.03, 2.45, 37.27], [-4.2, -0.04, 35.27]], "largest_force_eV_per_A": 0.034}, "notes_on_the_results": {"warnings": ["SrCuAs's bare levels, and so the dipole, are those of its partly filled plane, and may be far from a real surface's. So may the line-up, where the crystals hardly bond.", "In r²SCAN's narrower gaps the two crystals' bands overlap, so charge that passes between them may make the offsets too small.", "The joined cell has rearranged, moving an atom of S in Ag₃PS₄ by 1.8 Å, and another search could end elsewhere.", "The crystals have begun to react or mix, and the values include that. These atoms have lost at least half of their shortest bonds to their own crystal, and are bonded to the other: 1 S of Ag₃PS₄ (from P to Sr)."]}, "run_times": ["structure search with the learned potential PET-MAD and D3 (236 atoms): 353 s on 16 vCPUs (AMD EPYC).", "r²SCAN+rVV10 potentials and edges of a bulk crystal in our DFT code, 2 runs (6 to 16 atoms): 8 to 18 s each on 16 vCPUs (AMD EPYC, Intel Xeon).", "HSE06 band edges of a bulk crystal in our DFT code, 2 runs (6 to 16 atoms): 8 to 10 s each on 16 vCPUs (AMD EPYC).", "r²SCAN+rVV10 relaxation of a slab in our DFT code, 3 runs (108 to 236 atoms): 63 to 2,489 s each on 16 vCPUs (AMD EPYC).", "r²SCAN+rVV10 single point of a slab in our DFT code (236 atoms): 1,066 s on 60 vCPUs (Intel Xeon).", "r²SCAN+rVV10 single point of a slab in our DFT code (128 atoms): 242 s on 16 vCPUs (Intel Xeon).", "r²SCAN+rVV10 single point of a slab in our DFT code (108 atoms): 2,374 s on 16 vCPUs (Intel Xeon)."]}